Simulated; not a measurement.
{"film": "amorphous In–Ga–Zn oxide (In:Ga:Zn = 3:1:1)", "defect": "an oxygen vacancy", "series": "Oxygen vacancies in amorphous In–Ga–Zn oxide (In:Ga:Zn = 3:1:1), from site to site", "method": "Plane-wave PAW DFT in our DFT code, at the one k-point (¼, ¼, ¼) and at the film's own fixed lattice. r²SCAN found the structures, with the middle of a smooth cutoff at 330 eV in the searches and then at 540 eV. HSE06, DD-PBE0 and HISS are single points at those structures, at 510 eV. DD-PBE0 has 1/ε∞ = 0.26 of exact exchange, by the film's calculated ε∞, and HISS is a double range-separated hybrid. An even number of electrons was relaxed without spin, and then tested for a lower magnetic state in r²SCAN, but in the hybrids only at saddles with a narrow gap. \"HSE06, relaxed\" is no single point, but has each structure converged again in HSE06. At each charge DFT relaxed starting structures about the site, and for a full shell that stayed there a learned potential proposed more. The lowest form at the site was taken, which needn't be the lowest in the cell. Where hops were searched, it then settled, step by step, into any lower minimum that it reaches with its electrons kept, either over less than 0.2 eV or, if that minimum is no hop away, by a way no higher than its lowest hop. Values are for the settled form unless they say otherwise. A vacancy lies at that O site of the perfect film which is left over when all O are matched to those by the least movement, so it can move while trapped electrons stay on some of the same metals. An ionised one often settles at another site, and its main level then includes that move. Annealing, which wasn't done, would let an ionised one find lower sites and the glass close up further about it, and so raise its levels. A hop moves an O or H by over 1.5 Å to another site, or changes what an H is bonded to. It keeps any trapped electrons at every minimum and saddle on its way, and in r²SCAN has a barrier back of at least 0.15 eV. Its barrier is r²SCAN's highest saddle over the start, with no zero-point energy or correction for images. Where it has several, those within 0.1 eV of that one were tested too, and some lower ones, as where its prefactor is large. Its rate adds the waiting time over any of them that lengthens the wait by a quarter or more in some method. An untested one may still be the slowest. A rate is along that one way, and counts no time in any minimum but the start. A hop's end may fall further. A single hop may be undone, so these aren't the activation energies of diffusion. Climbing-image nudged elastic bands (NEBs) ran towards the likeliest neighbouring minima. A saddle was sought at each hump, and any that converged was relaxed down both sides, until saddles, or NEBs with no hump, joined the two ends, or a few rounds had run. The lowest hops found are given, with each sort of end in turn. Rates are from harmonic transition-state theory with quantum modes and no thermal expansion, times Skodje and Truhlar's tunnelling factor for a parabolic barrier. A prefactor is one saddle's rate divided by exp(−barrier/kT), so it includes the zero-point energy, which the barrier leaves out. Every method's rate has r²SCAN's prefactor, in which any other mode within 15 cm⁻¹ of zero counts as 15. The modes are the whole cell's, at the lower cutoff. Structures and charges are r²SCAN's. In, Ga and Zn count as bonded to O within 2.65, 2.35 and 2.5 Å, and to H within 2.45, 2.2 and 2.25. A bond to O is broken or made if it passes that by 0.15 Å on both sides. Coordinates are in Å from the O, the vacant site, the H or the middle of two H.", "film's_making": "The film is modelled by 8 cubic, periodic and stoichiometric cells of 168 atoms, with no surface and no hydrogen of their own. A learned potential cooled each from a melt, at 10 K/ps from 1,900 to 700 K, at no pressure. r²SCAN relaxed the cells to zero pressure, though a cube keeps a shear stress of about 1 GPa, and aged them: it put a vacancy (neutral, and +2) or a proton at each O, or a hydride beside each metal atom, relaxed, undid that and relaxed again, and kept any form that was over 0.04 eV lower with no O–O or metal–metal bond. A wider search can still find lower ones. A sputtered or ALD film isn't made so, and its structure may differ.", "known_errors": "At 34 sites r²SCAN's search was repeated with twice the effort and another seed. Of their 50 lowest barriers, 37 stayed within 0.05 eV. The rest moved by a median of 24%, and three several-fold, mostly as the defect began in another form. At the full cutoff and with opposite finite differences, 12 hops' r²SCAN prefactors moved by 0.08 of a decade (root mean square; 20%), but the harmonic approximation itself wasn't tested. Converged again in cells eight times as large, in r²SCAN at the lower cutoff, 61 barriers moved by 0.10 eV (root mean square; 12% of their mean), and most where the defect rearranges the film widely. Nine more had saddles whose filled level lay over r²SCAN's conduction edge or within 0.3 eV of it, and at least four of those ionised. Even with their electrons kept at the defect, the nine fell by 25% on average (17% in HSE06 at those structures), and two by over 75%. At the same structures, 31 r²SCAN barriers differed in VASP by 0.05 eV (root mean square; 6%). Against the RPA at the same structures, 36 barriers of defects with H were on average 12% lower in r²SCAN, and 7 to 8% in HSE06 and DD-PBE0, while HISS's scattered by 12%. For 24 of bare vacancies, the root mean square difference was 5% in HSE06 and DD-PBE0, 10% in r²SCAN and 14% in HISS. ", "lab_check": "We found no measured barrier or rate that is known to be this defect's, so these values are unchecked. Models of films' anneals and transistors' drift that were built on like calculations have missed their tests against measurements.", "cell": {"atoms": "In42 Ga14 Zn14 O98", "side_Å": 13.07, "film's_density_g/cm³": 6.27}, "site": "cell 5, site 126 (In3), an O that was chosen at random, apart from its cell's others", "charges": [{"charge": "+2", "start": {"vacant_O_site_in_the_perfect_film,_which_isn't_the_chosen_one": {"its_metals_(and_how_many_O_each_has)": "Ga at 1.80 Å (4 O), In at 2.08 Å (6 O), In at 2.09 Å (6 O)", "Bader_charge_e": -1.31, "electron's_potential_energy_over_the_mean_at_O_eV": 0.03}}, "search": "18 relaxations at neighbouring places, 38 NEBs and 45 saddles, after pooling with another search in this cell", "hops": [{"hop": "the vacancy moves", "saddles_on_the_way": 4, "at_the_highest": "a rearrangement on the way", "film's_change": {"furthest_move": "O by 1.52 Å", "move_over_0.5_Å": "4 O, 1 Ga and 3 In", "bonds_broken": "4 In–O and 2 Ga–O", "bonds_made": "3 In–O and 1 Ga–O"}, "saddle": {"its_unstable_mode_moves_most": "In", "moving_O's_metals": "Zn at 1.92 Å (4 O), In at 2.09 Å (5 O), In at 2.40 Å (6 O), In at 2.44 Å (5 O)", "atoms_within_3.5_Å_of_the_moving_O_xyz": "O 0.00 0.00 0.00; Zn -0.22 1.40 1.30; In -0.83 0.45 -1.86; In 0.07 -1.62 1.76; In 1.94 -1.09 -1.00; O 2.08 -1.31 1.02; O 0.41 -1.32 -2.42; O 0.31 0.21 2.88; O -0.65 -2.93 0.27; O -2.45 -0.77 -1.62; O 1.17 2.71 1.21; O 3.03 0.65 -1.30; O -2.00 2.20 1.59; O 0.51 1.72 -2.89", "imaginary_wavenumber_cm⁻¹": 56}, "end": {"metals_about_the_emptied_site": "In3"}, "end_over_the_start_eV": {"r²SCAN": 0.21, "HSE06": 0.29, "DD-PBE0": 0.29, "HISS": 0.39}, "barrier_eV": {"r²SCAN": 0.48, "HSE06": 0.56, "DD-PBE0": 0.57, "HISS": 0.71, "HSE06, relaxed": 0.54}, "barrier's_range_across_methods": {"eV": 0.23, "percent_of_their_mean": 40}, "zero-point_change_eV": -0.06, "rates": {"100 °C": {"prefactor_THz": 190.0, "log10_of_the_rate_per_second": {"r²SCAN": 7.8, "HSE06": 6.7, "DD-PBE0": 6.5, "HISS": 4.7, "HSE06, relaxed": 6.9}, "range_in_decades": 3.1}, "250 °C": {"prefactor_THz": 160.0, "log10_of_the_rate_per_second": {"r²SCAN": 9.6, "HSE06": 8.8, "DD-PBE0": 8.7, "HISS": 7.4, "HSE06, relaxed": 9.0}, "range_in_decades": 2.2}, "400 °C": {"prefactor_THz": 140.0, "log10_of_the_rate_per_second": {"r²SCAN": 10.6, "HSE06": 10.0, "DD-PBE0": 9.9, "HISS": 8.8, "HSE06, relaxed": 10.1}, "range_in_decades": 1.7}}, "notes": ["At the end, relaxing in HSE06 led to another structure, with a move of 0.8 Å, so that has no value."]}, {"hop": "the vacancy moves", "saddles_on_the_way": 4, "film's_change": {"furthest_move": "O by 4.39 Å", "move_over_0.5_Å": "4 O, 2 In and 2 Ga", "bonds_broken": "3 In–O, 3 Ga–O and 1 Zn–O", "bonds_made": "4 In–O and 4 Ga–O"}, "saddle": {"its_unstable_mode_moves_most": "O", "moving_O's_metals": "Ga at 1.95 Å (5 O), In at 2.16 Å (6 O), In at 2.23 Å (5 O), In at 2.57 Å (6 O)", "atoms_within_3.5_Å_of_the_moving_O_xyz": "O 0.00 0.00 0.00; Ga 0.62 1.45 1.15; In 1.78 -0.18 -1.22; In -1.07 -1.67 -1.01; O 0.14 -0.75 -2.41; In -0.91 1.16 -2.10; O -2.42 0.06 -1.08; O 0.69 0.26 2.58; O 2.17 1.62 -0.12; O -1.08 2.31 1.03; Zn -0.76 -0.88 2.66; O 2.56 -1.98 -0.43; In -3.05 1.06 0.76; O 1.08 1.86 -2.75", "imaginary_wavenumber_cm⁻¹": 91}, "end": {"metals_about_the_emptied_site": "In2Zn"}, "end_over_the_start_eV": {"r²SCAN": 0.09, "HSE06": 0.21, "DD-PBE0": 0.21, "HISS": 0.3, "HSE06, relaxed": 0.22}, "barrier_eV": {"r²SCAN": 0.87, "HSE06": 1.01, "DD-PBE0": 1.01, "HISS": 1.17, "HSE06, relaxed": 1.01}, "barrier's_range_across_methods": {"eV": 0.3, "percent_of_their_mean": 30}, "zero-point_change_eV": -0.03, "rates": {"100 °C": {"prefactor_THz": 7.6, "log10_of_the_rate_per_second": {"r²SCAN": 1.1, "HSE06": -0.7, "DD-PBE0": -0.8, "HISS": -3.0, "HSE06, relaxed": -0.8}, "range_in_decades": 4.1}, "250 °C": {"prefactor_THz": 6.5, "log10_of_the_rate_per_second": {"r²SCAN": 4.4, "HSE06": 3.1, "DD-PBE0": 3.0, "HISS": 1.5, "HSE06, relaxed": 3.0}, "range_in_decades": 2.9}, "400 °C": {"prefactor_THz": 6.1, "log10_of_the_rate_per_second": {"r²SCAN": 6.3, "HSE06": 5.3, "DD-PBE0": 5.2, "HISS": 4.0, "HSE06, relaxed": 5.2}, "range_in_decades": 2.3}}}, {"hop": "the vacancy moves", "saddles_on_the_way": 4, "film's_change": {"furthest_move": "O by 3.46 Å", "move_over_0.5_Å": "8 O and 3 Ga", "bonds_broken": "3 In–O and 3 Ga–O", "bonds_made": "5 In–O, 3 Ga–O and 1 Zn–O"}, "saddle": {"its_unstable_mode_moves_most": "O", "moving_O's_metals": "In at 2.03 Å (5 O), In at 2.14 Å (6 O), Zn at 2.41 Å (5 O)", "atoms_within_3.5_Å_of_the_moving_O_xyz": "O 0.00 0.00 0.00; In -1.59 -0.64 -1.10; In 0.42 1.58 1.38; Zn 1.25 0.04 -2.06; Ga 0.99 -2.35 -0.71; O -0.05 -1.58 -2.14; O 2.42 -1.22 -0.94; O 0.66 -0.04 2.81; O 0.67 1.88 -2.11; O -2.92 0.79 -0.23; O 2.33 1.96 0.41; In -1.55 2.43 -1.28; In 3.23 0.00 0.49; O -0.14 3.28 0.02; O -1.67 1.69 2.28; O 1.13 -3.12 0.99", "imaginary_wavenumber_cm⁻¹": 67}, "end": {"metals_about_the_emptied_site": "In2Ga"}, "end_over_the_start_eV": {"r²SCAN": 0.96, "HSE06": 1.15, "DD-PBE0": 1.15, "HISS": 1.24, "HSE06, relaxed": 1.15}, "barrier_eV": {"r²SCAN": 1.2, "HSE06": 1.38, "DD-PBE0": 1.38, "HISS": 1.48, "HSE06, relaxed": 1.38}, "barrier's_range_across_methods": {"eV": 0.28, "percent_of_their_mean": 20}, "zero-point_change_eV": -0.04, "rates": {"100 °C": {"prefactor_THz": 35.0, "log10_of_the_rate_per_second": {"r²SCAN": -2.7, "HSE06": -5.0, "DD-PBE0": -5.0, "HISS": -6.4, "HSE06, relaxed": -5.0}, "range_in_decades": 3.8}, "250 °C": {"prefactor_THz": 33.0, "log10_of_the_rate_per_second": {"r²SCAN": 1.9, "HSE06": 0.3, "DD-PBE0": 0.3, "HISS": -0.7, "HSE06, relaxed": 0.3}, "range_in_decades": 2.7}, "400 °C": {"prefactor_THz": 31.0, "log10_of_the_rate_per_second": {"r²SCAN": 4.5, "HSE06": 3.2, "DD-PBE0": 3.2, "HISS": 2.4, "HSE06, relaxed": 3.2}, "range_in_decades": 2.1}}}], "notes": ["The search also has a saddle that r²SCAN converged from a structure to which HSE06 had carried a higher one."]}], "note_on_the_runs": "A run of rough relaxations has up to four, with the time of all and the steps of the longest.", "run_times": ["rough r²SCAN relaxations of a search, in our DFT code, 6 runs (167 atoms): 273 to 641 s each on 8 vCPUs (AMD EPYC).", "rough r²SCAN bands, with their saddles and descents, in our DFT code, 38 runs (167 atoms): 120 to 1,365 s each on 8 vCPUs (AMD EPYC, AMD EPYC 9755).", "r²SCAN saddle search and single point, in our DFT code, 6 runs (167 atoms): 310 to 436 s each on 8 vCPUs (AMD EPYC, AMD EPYC 9755, Intel Xeon).", "HSE06 saddle search and single point, in our DFT code, 2 runs (167 atoms): 35 to 84 s each on one H200.", "a rough r²SCAN saddle and its descents, in our DFT code, 5 runs (167 atoms): 236 to 1,992 s each on 4 vCPUs (AMD EPYC, AMD EPYC 9755, Intel Xeon).", "single points in HSE06, DD-PBE0, HISS, with the search for lower states, in our DFT code, 4 runs (167 atoms): 39 to 54 s each on one H100.", "HSE06 saddle search and single point, in our DFT code, 2 runs (167 atoms): 29 to 36 s each on one H100.", "r²SCAN relaxation and single point, in our DFT code, 3 runs (167 atoms): 238 to 317 s each on 8 vCPUs (AMD EPYC, AMD EPYC 9755).", "HSE06 relaxation and single point, in our DFT code, 2 runs (167 atoms): 21 to 27 s each on one H100.", "the whole cell's rough r²SCAN force constants, by finite differences, in our DFT code, 5 runs (167 atoms): 190 to 246 s each on one H100.", "single points in HSE06, DD-PBE0, HISS, with the search for lower states, in our DFT code, 2 runs (167 atoms): 39 to 50 s each on one H200.", "HSE06 relaxation and single point, in our DFT code (167 atoms): 27 s on one H200.", "the whole cell's rough r²SCAN force constants, by finite differences, in our DFT code (167 atoms): 191 s on one H200.", "single points in r²SCAN, HSE06, DD-PBE0, HISS, with the search for lower states, in our DFT code, 3 runs (167 atoms): 41 to 52 s each on one H100."]}